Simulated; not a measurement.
{"material": "Pnnm CrB₄(001) on Pnma YScO₃(110)", "family": "metals on semiconductors and insulators", "design": {"substrate": "YScO3", "film": "CrB4", "fit": 1}, "method": "One abrupt interface between two stoichiometric slabs in vacuum, at 0 K, with the film strained to the substrate. Indices are on the axes of each space group's standard setting. Each crystal was relaxed beforehand in r²SCAN+rVV10 in VASP. The learned potential PET-MAD ranked its faces and endings, and with D3 chose the arrangement, and but for magnetic metals and some other magnets set the film's thinning and inner displacements and each slab's far face, which DFT holds as they are. r²SCAN+rVV10 in our DFT code (PAW, 480 eV, dipole correction) relaxed up to 6 Å on each side of the interface, and the same atoms of each slab alone, for up to three pairs of endings. The values are those of the pair with the highest work of separation less the cost of its two cuts, which is the potential's less what the bare slabs gain in DFT. Band edges are those of the unstrained bulk crystals in HSE06, plus any spin–orbit shift from r²SCAN in VASP, lined up by the atoms' potentials in each slab's middle, and followed to the interface along any field there.", "check_against_measurements": {"summary": "The barriers were compared with published measurements on 249 pairs, whatever face was measured and with a pair's two barriers related by its measured gap, and were 0.45 eV off for electrons and 0.53 for holes (root mean square), with the largest misses on wide gaps. Their differences between two substrates under one metal beat predicting none, though for electrons only narrowly without the gaps of over 5 eV, but those between two metals on one substrate didn't: they were 0.44 eV off against 0.38, though 70% of those measured at 0.2 eV or more had the right sign. The works were compared with those of 62 pairs, mostly from liquid drops on ceramics or glass and then raised by 28% (the median by which the solid metals' calculated surface energies exceed their liquids' measured surface tensions), and were 0.76 J/m² too high on average, most of all on nitrides, SiC and diamond, and their differences were worse than predicting none (1.04 against 0.54 J/m²). The dipole is unchecked. Where two metals' barriers were calculated to differ by 0.65 eV or more, the measured difference was typically a third of that, so a ranking of metals is the calculation's, and may not hold in real contacts. The 25 electron barriers that were calculated at 0.6 eV or less, with 1.5 eV or more for holes, were 0.5 eV too low on average. About a fifth of the library was added after this comparison: most of its magnets, ordered alloys and semimetals, every crystal of over 24 atoms, and those with Pr, Nd or a noble gas. Eleven electron barriers with those metals, seven of them Cr's, were then 0.77 eV off, or 0.43 without Cr on BN, which was 2.2 eV too low. Three more were stopped unfinished.", "properties": {"electron barrier": {"bar": "missed, with an error in a change of substrate of 0.63 eV, against a bar of 0.40 and 1.31 for predicting no change", "least_change_taken_as_resolved": "0.65 eV"}, "hole barrier": {"bar": "missed, with an error in a change of substrate of 0.80 eV, against a bar of 0.40 and 1.71 for predicting no change", "least_change_taken_as_resolved": "0.8 eV"}}, "failed": {"a barrier's change between two metals on one substrate": "an error of 0.44 eV, against a bar of 0.40 and 0.38 for predicting no change", "work of separation": "an error in a change of 1.04 J/m², against a bar of 0.45 and 0.54 for predicting no change"}}, "known_limit": "Against measurements of liquid metals on crystals with a gap, this method's works of separation did worse than predicting no change. They are those of ideal, clean faces, and can be many times the measured ones, above all on diamond, SiC and nitrides.", "warnings": ["Nothing tests how far the two crystals would react in time, or whether this interface could be grown. Other faces, endings or oxygen contents can give very different values."], "caution": "Some of these results are doubtful; see the notes after them.", "substrate": {"formula": "YScO3", "space_group": "Pnma", "lattice_lengths_A": [5.715, 7.888, 5.417], "face": "(110)", "cells_in_the_ending": 1, "outer_planes_before_relaxing": "Y, O₂ at 0.5 Å, O at 0.9 Å, Sc₂ at 1.5 Å (the cut goes through a plane of YO₃, and leaves it partly filled, with O₂)", "on_the_relaxed_bare_face": "each element's outermost atom lies at a depth of 0.0 Å for Y, 0.1 Å for O and 1.2 Å for Sc", "hse06_gap_eV": 6.3, "r2scan_rvv10_gap_without_spin_orbit_coupling_eV": 5.03, "spin_orbit_coupling_included": true, "bare_ionisation_energy_eV": 5.85, "bare_electron_affinity_eV": -0.45}, "film": {"formula": "CrB4", "space_group": "Pnnm", "lattice_lengths_A": [4.706, 5.452, 2.845], "face": "(001)", "cells_in_the_ending": 1, "outer_planes_before_relaxing": "CrB₄, CrB₄ at 1.4 Å, CrB₄ at 2.8 Å", "on_the_relaxed_bare_face": "each element's outermost atom lies at a depth of 0.0 Å for B and 0.1 Å for Cr", "note": "The lattice lengths are the unstrained crystal's, and the bare levels the strained film's.", "bare_work_function_eV": 4.85}, "fit": "2 cells of CrB₄(001) on 1 of YScO₃(110), with [010] along [001], in 52.8 Å² and 150 atoms; the film is strained by +3.5% and −0.6% in the plane and −0.3% along its normal", "values": {"electron_barrier_eV": 2.72, "hole_barrier_eV": 3.59, "work_of_separation_J_per_m2": 1.89, "shortest_distance_across_A": 1.47, "interface_dipole_eV": 2.58}, "standard_errors": {"electron_barrier_eV": 0.01, "hole_barrier_eV": 0.01, "interface_dipole_eV": 0.85, "shortest_distance_across_A": 0.03}, "definitions": {"electron_barrier_eV": "The substrate's conduction edge less the Fermi level.", "hole_barrier_eV": "The Fermi level less the substrate's valence edge.", "work_of_separation_J_per_m2": "The energy to part the interface into two relaxed slabs, with the film still strained.", "shortest_distance_across_A": "The shortest distance between an atom of the substrate and one of the film.", "interface_dipole_eV": "How far joining raises the film's levels against the substrate's, from where a common vacuum level puts them.", "standard_errors": "Rough allowances for tied endings, a field in a slab, charge in r²SCAN's bands or a semimetal's gap on the k-mesh. They aren't statistical, and leave out the method's own error."}, "search": ["the learned potential PET-MAD, with D3's dispersion, relaxed 32 placings of 2 pairs of endings, and has a work of separation of 1.95 J/m² for this one", "YScO₃ ends, before relaxing and in one cell of its face, in Y, O₂ at 0.5 Å, O at 0.9 Å, Sc₂ at 1.5 Å (the cut goes through a plane of YO₃, and leaves it partly filled, with O₂)", "CrB₄ ends, before relaxing and in one cell of its face, in CrB₄, CrB₄ at 1.4 Å, CrB₄ at 2.8 Å"], "other_endings": ["in the same DFT with YScO₃ ending in O₂, YO at 0.7 Å, Sc₂ at 1.4 Å, YO at 2.1 Å (the cut goes through a plane of YO₃, and leaves it partly filled, with O₂), which ranks 0.10 J/m² behind: electron barrier 2.69 eV, hole barrier 3.61 eV, dipole +0.88 eV and work of separation 1.89 J/m², with a bare ionisation energy of 7.58 eV for YScO₃ and B–O nearest across (its joined cell's furthest atom, of O, moved 0.72 Å)", "another pair of endings ties with the first, in this ranking or in the potential's alone, so its values could have come first"], "bonding": "shortest distance across 1.47 Å (B–O, the film's atom first); contacts within 1.17 times their covalent radii and 0.7 Å of both atoms' shortest: B–O 3.8 per nm² at 1.47–1.50 Å, Cr–O 1.9 per nm² at 2.05 Å, B–Y 7.6 per nm² at 2.51–3.08 Å, B–Sc 5.7 per nm² at 2.70–2.86 Å, Cr–Sc 1.9 per nm² at 2.83 Å", "structure": {"cell_A": [[5.417, 0.0, 0.0], [0.0, 9.741, 0.0], [0.0, 0.0, 40.96]], "symbols": "Y O O O Sc Sc O Y O O O O Y O Sc Sc O Y O O O O Y O Sc Sc O Y O O O O Y O Sc Sc O Y O O O O Y O Sc Sc O Y O O O O Y O Sc Sc O Y O O O O Y O Sc Sc O Y O O O O Y O Sc Sc O O O Y Cr B B B B Cr B B B B Cr B B B B Cr B B B B Cr B B B B Cr B B B B Cr B B B B Cr B B B B Cr B B B B Cr B B B B Cr B B B B Cr B B B B Cr B B B B Cr B B B B", "substrate_atoms": 80, "positions_from_the_learned_potential_A": [[5.35, 0.51, 6.51], [0.87, 8.28, 6.6], [3.27, 0.29, 6.68], [4.7, 2.63, 7.01], [2.88, 2.09, 7.68], [0.09, 6.87, 7.71], [1.1, 0.92, 8.27], [2.49, 8.78, 8.38], [2.05, 3.75, 8.46], [4.57, 5.41, 8.79], [1.66, 6.72, 8.84], [4.66, 8.28, 8.9], [5.42, 3.35, 9.0], [3.74, 1.37, 9.33], [5.42, 0.3, 9.98], [2.77, 5.18, 9.76], [1.65, 8.97, 10.48], [0.11, 6.92, 10.77], [0.69, 2.08, 10.81], [3.75, 3.74, 10.98], [1.1, 4.94, 11.09], [3.41, 6.6, 11.29], [2.81, 1.74, 11.36], [4.37, 9.48, 11.63], [2.71, 8.38, 12.18], [0.0, 3.51, 12.18], [1.03, 7.31, 12.77], [2.61, 5.32, 13.05], [2.01, 0.43, 13.08], [4.39, 2.05, 13.29], [1.68, 3.3, 13.39], [4.71, 4.92, 13.61], [5.31, 0.02, 13.64], [3.73, 7.78, 13.92], [0.0, 6.71, 14.5], [2.71, 1.84, 14.5], [1.68, 5.63, 15.08], [0.1, 3.65, 15.36], [0.7, 8.49, 15.39], [3.73, 0.37, 15.61], [1.03, 1.62, 15.7], [3.41, 3.24, 15.92], [2.81, 8.09, 15.95], [4.39, 6.11, 16.23], [2.71, 5.03, 16.81], [0.0, 0.16, 16.81], [1.03, 3.95, 17.39], [2.61, 1.97, 17.68], [2.01, 6.82, 17.71], [4.39, 8.44, 17.92], [1.68, 9.68, 18.02], [4.71, 1.56, 18.23], [5.31, 6.41, 18.26], [3.73, 4.43, 18.55], [0.0, 3.35, 19.13], [2.71, 8.22, 19.13], [1.64, 2.24, 19.72], [0.12, 0.28, 19.99], [0.7, 5.12, 20.06], [3.8, 6.79, 20.24], [1.06, 8.03, 20.38], [3.4, 9.66, 20.49], [2.83, 4.81, 20.57], [4.34, 2.77, 20.79], [2.72, 1.67, 21.34], [0.04, 6.54, 21.55], [1.07, 0.68, 22.12], [2.66, 8.38, 22.24], [2.05, 3.44, 22.47], [4.39, 5.01, 22.51], [1.87, 6.3, 22.49], [4.72, 7.97, 22.85], [5.29, 2.98, 22.78], [3.91, 1.05, 22.99], [5.42, 9.53, 23.8], [2.76, 4.98, 23.67], [1.97, 9.02, 24.22], [0.53, 1.99, 24.68], [3.66, 3.3, 24.75], [2.61, 1.42, 24.67], [2.25, 3.93, 34.41], [0.19, 9.46, 34.37], [4.31, 3.28, 34.37], [3.99, 0.07, 34.45], [0.51, 2.92, 34.44], [4.96, 1.5, 33.15], [1.54, 2.25, 33.22], [2.97, 0.74, 33.23], [3.22, 2.59, 33.19], [1.28, 0.4, 33.19], [2.25, 3.93, 31.74], [0.25, 9.59, 31.76], [4.25, 3.14, 31.76], [3.98, 0.18, 31.76], [0.53, 2.81, 31.75], [4.96, 1.5, 30.36], [1.54, 2.3, 30.36], [2.97, 0.7, 30.36], [3.23, 2.61, 30.36], [1.27, 0.39, 30.36], [2.25, 3.93, 28.93], [0.26, 9.61, 28.96], [4.24, 3.12, 28.94], [3.98, 0.18, 28.95], [0.53, 2.81, 28.91], [4.95, 1.48, 27.57], [1.52, 2.28, 27.44], [2.97, 0.7, 27.49], [3.25, 2.63, 27.49], [1.3, 0.39, 27.53], [2.32, 4.04, 26.27], [0.18, 9.42, 26.43], [4.28, 3.31, 26.13], [4.01, 0.01, 26.26], [0.57, 2.76, 25.94], [2.25, 8.8, 34.41], [0.19, 4.59, 34.37], [4.31, 8.15, 34.37], [3.99, 4.94, 34.45], [0.51, 7.79, 34.44], [4.96, 6.37, 33.15], [1.54, 7.12, 33.22], [2.97, 5.61, 33.23], [3.22, 7.46, 33.19], [1.28, 5.27, 33.19], [2.25, 8.8, 31.74], [0.25, 4.72, 31.76], [4.25, 8.01, 31.76], [3.98, 5.05, 31.76], [0.53, 7.68, 31.75], [4.96, 6.37, 30.36], [1.54, 7.17, 30.36], [2.97, 5.57, 30.36], [3.23, 7.48, 30.36], [1.27, 5.26, 30.36], [2.25, 8.81, 28.99], [0.26, 4.73, 28.95], [4.24, 8.02, 28.96], [3.98, 5.03, 28.97], [0.52, 7.71, 28.98], [4.96, 6.39, 27.63], [1.53, 7.14, 27.53], [2.96, 5.62, 27.54], [3.2, 7.46, 27.55], [1.26, 5.27, 27.51], [2.2, 8.73, 26.17], [0.26, 4.65, 26.19], [4.3, 8.08, 26.36], [4.03, 5.06, 26.33], [0.48, 7.73, 26.32]], "relaxed_positions_A": [[5.35, 0.51, 6.51], [0.87, 8.28, 6.6], [3.27, 0.29, 6.68], [4.7, 2.63, 7.01], [2.88, 2.09, 7.68], [0.09, 6.87, 7.71], [1.1, 0.92, 8.27], [2.49, 8.78, 8.38], [2.05, 3.75, 8.46], [4.57, 5.41, 8.79], [1.66, 6.72, 8.84], [4.66, 8.28, 8.9], [5.42, 3.35, 9.0], [3.74, 1.37, 9.33], [5.42, 0.3, 9.98], [2.77, 5.18, 9.76], [1.65, 8.97, 10.48], [0.11, 6.92, 10.77], [0.69, 2.08, 10.81], [3.75, 3.74, 10.98], [1.1, 4.94, 11.09], [3.41, 6.6, 11.29], [2.81, 1.74, 11.36], [4.37, 9.48, 11.63], [2.71, 8.38, 12.18], [0.0, 3.51, 12.18], [1.03, 7.31, 12.77], [2.61, 5.32, 13.05], [2.01, 0.43, 13.08], [4.39, 2.05, 13.29], [1.68, 3.3, 13.39], [4.71, 4.92, 13.61], [5.31, 0.02, 13.64], [3.73, 7.78, 13.92], [0.0, 6.71, 14.5], [2.71, 1.84, 14.5], [1.68, 5.63, 15.08], [0.1, 3.65, 15.36], [0.7, 8.49, 15.39], [3.73, 0.37, 15.61], [1.03, 1.62, 15.7], [3.41, 3.24, 15.92], [2.81, 8.09, 15.95], [4.39, 6.11, 16.23], [2.71, 5.03, 16.81], [0.0, 0.16, 16.81], [1.03, 3.95, 17.39], [2.61, 1.97, 17.68], [2.01, 6.82, 17.71], [4.39, 8.44, 17.92], [1.68, 9.68, 18.02], [4.71, 1.56, 18.23], [5.31, 6.41, 18.26], [3.73, 4.43, 18.55], [0.0, 3.35, 19.13], [2.71, 8.22, 19.13], [1.65, 2.25, 19.71], [0.11, 0.28, 20.0], [0.71, 5.13, 20.04], [3.81, 6.8, 20.23], [1.06, 8.03, 20.37], [3.39, 9.67, 20.48], [2.83, 4.81, 20.59], [4.36, 2.76, 20.8], [2.72, 1.69, 21.36], [0.05, 6.53, 21.56], [1.06, 0.69, 22.1], [2.66, 8.38, 22.23], [2.05, 3.45, 22.46], [4.39, 5.0, 22.5], [1.9, 6.29, 22.46], [4.74, 7.98, 22.81], [5.3, 2.98, 22.8], [3.9, 1.03, 22.98], [5.43, 9.54, 23.76], [2.79, 4.99, 23.69], [1.95, 9.02, 24.22], [0.56, 1.97, 24.69], [3.65, 3.26, 24.72], [2.63, 1.36, 24.71], [2.23, 3.89, 34.43], [0.17, 9.42, 34.39], [4.29, 3.24, 34.39], [3.97, 0.03, 34.47], [0.49, 2.88, 34.46], [4.94, 1.46, 33.17], [1.51, 2.21, 33.24], [2.95, 0.7, 33.25], [3.2, 2.55, 33.21], [1.26, 0.36, 33.21], [2.23, 3.89, 31.76], [0.23, 9.55, 31.78], [4.23, 3.1, 31.78], [3.95, 0.14, 31.78], [0.5, 2.77, 31.77], [4.94, 1.46, 30.38], [1.51, 2.26, 30.38], [2.94, 0.66, 30.38], [3.21, 2.57, 30.38], [1.25, 0.35, 30.38], [2.22, 3.89, 28.96], [0.24, 9.56, 28.97], [4.21, 3.09, 28.93], [3.96, 0.13, 28.96], [0.5, 2.78, 28.92], [4.93, 1.45, 27.58], [1.5, 2.25, 27.43], [2.95, 0.67, 27.5], [3.23, 2.57, 27.48], [1.28, 0.39, 27.51], [2.29, 4.0, 26.29], [0.15, 9.35, 26.45], [4.27, 3.3, 26.09], [4.01, -0.06, 26.25], [0.52, 2.74, 25.94], [2.23, 8.76, 34.43], [0.17, 4.55, 34.39], [4.29, 8.11, 34.39], [3.97, 4.9, 34.47], [0.49, 7.75, 34.46], [4.94, 6.33, 33.17], [1.51, 7.08, 33.24], [2.95, 5.57, 33.25], [3.2, 7.42, 33.21], [1.26, 5.23, 33.21], [2.23, 8.76, 31.76], [0.23, 4.68, 31.78], [4.23, 7.97, 31.78], [3.95, 5.01, 31.78], [0.5, 7.64, 31.77], [4.94, 6.33, 30.38], [1.51, 7.13, 30.38], [2.94, 5.53, 30.38], [3.21, 7.44, 30.38], [1.25, 5.22, 30.38], [2.23, 8.76, 29.0], [0.24, 4.68, 28.96], [4.22, 7.98, 28.98], [3.95, 4.98, 28.97], [0.51, 7.67, 28.98], [4.95, 6.34, 27.59], [1.54, 7.06, 27.54], [2.92, 5.58, 27.55], [3.19, 7.4, 27.58], [1.22, 5.21, 27.53], [2.2, 8.69, 26.23], [0.25, 4.61, 26.14], [4.33, 8.06, 26.43], [3.99, 5.04, 26.28], [0.51, 7.67, 26.29]], "largest_force_eV_per_A": 0.03}, "notes_on_the_results": {"warnings": ["YScO₃'s bare levels, and so the dipole, are those of its partly filled plane, and may be far from a real surface's. So may the line-up, where the crystals hardly bond."]}, "run_times": ["structure search with the learned potential PET-MAD and D3 (150 atoms): 258 s on 16 vCPUs (Intel Xeon).", "r²SCAN+rVV10 potentials and edges of a bulk crystal in our DFT code (20 atoms): 13 s on 16 vCPUs (AMD EPYC).", "HSE06 band edges of a bulk crystal in our DFT code (20 atoms): 14 s on 60 vCPUs (AMD EPYC).", "r²SCAN+rVV10 relaxation of a slab in our DFT code, 5 runs (70 to 150 atoms): 38 to 703 s each on 16 vCPUs (AMD EPYC, Intel Xeon).", "r²SCAN+rVV10 single point of a slab in our DFT code, 5 runs (70 to 150 atoms): 51 to 183 s each on 16 vCPUs (AMD EPYC, Intel Xeon)."]}